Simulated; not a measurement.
{"series": "Defects on a site of S in zinc-blende ZnS, at the charge +1", "what_changes": "the guest", "about": "These values are gathered from the members' own records, and the series may have further members that aren't given here. A pair of members is compared in the methods that have both. The methods disagree on it if two put it in opposite orders, each by more than any stated margin, and it's otherwise too close to tell if one is within that margin. Signs are counted likewise. A percentage is null where the mean size is within the margin. Agreement between methods doesn't show that they're right.", "quantities": [{"quantity": "the relaxation volume with the Fermi level tied to the conduction band's edge, in Å³", "methods_and_checks": ["Plane-wave PAW DFT, from supercells' stresses, with each method on its own lattice. Against measurements, and as a share of their mean size, HSE06 missed the volumes of 12 dopants in Si, Ge, GaAs and diamond by 20% on average, the pressure shifts of 16 levels in Si, Ge, GaAs and InP by 19%, and the traceless dipoles of 6 defects in Si and diamond by 26%, with every clear sign right. Most of those levels' shifts are largely the band's own. No other host was checked, and so no oxide or nitride."], "members": [{"member": "Cl on a site of S", "HSE06": 18.9, "DD-r²SCAN": 18.1, "r²SCAN": 18.0}, {"member": "P on a site of S", "HSE06": 28.6, "DD-r²SCAN": 27.1, "r²SCAN": 26.4}], "agreement": {"margin": 0.7, "all methods": {"on_each_member's_sign": {"agree": 2, "disagree": 0}, "on_each_pair's_order": {"agree": 1, "disagree": 0}}, "DD-r²SCAN against HSE06": {"on_each_member's_sign": {"agree": 2, "disagree": 0}, "on_each_pair's_order": {"agree": 1, "disagree": 0}, "mean_difference": -1.15, "mean_absolute_difference_as_percent_of_the_mean_size": 4.8, "mean_absolute_difference_in_changes_between_members_as_percent_of_their_mean_size": 7.2}, "r²SCAN against HSE06": {"on_each_member's_sign": {"agree": 2, "disagree": 0}, "on_each_pair's_order": {"agree": 1, "disagree": 0}, "mean_difference": -1.55, "mean_absolute_difference_as_percent_of_the_mean_size": 6.5, "mean_absolute_difference_in_changes_between_members_as_percent_of_their_mean_size": 13.4}}}]}